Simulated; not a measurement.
{"formula": "Ba2Cu3InGe4", "space_group": "P-4m2", "property": "plasma frequency and Fermi velocity", "method": {"name": "r²SCAN", "program": "The DFT code and BoltzTraP2 26.3.1", "known_error": "In our tests on 28 metals, its plasma frequencies missed the measured ones by 13% in the median and were mostly too high, most of all in the magnets Fe and FeSn, at 1.7 and 2.6 times the measured."}, "notes": ["BoltzTraP2 interpolated the bands from 637 irreducible k-points. The sums over the Fermi surface are at 300 K, without spin–orbit coupling. The plasma frequency is Drude's, unscreened. All electrons are taken to have one mean free path λ, which isn't calculated. Correlations that make electrons heavier are left out."], "structure": {"cell": {"a": 4.416, "c": 10.884}, "sites": [["Ba", "2g", 0, 0.5, 0.2606], ["Cu", "1a", 0, 0, 0], ["Cu", "2g", 0, 0.5, 0.6161], ["In", "1b", 0.5, 0.5, 0], ["Ge", "1c", 0.5, 0.5, 0.5], ["Ge", "1d", 0, 0, 0.5], ["Ge", "2g", 0, 0.5, 0.8545]], "relaxed_in": "r²SCAN", "starting_structure": "a guess, made by putting other elements into a known structure and scaling its cell"}, "values": {"plasma_frequency_eV": 3.83, "rms_fermi_velocity_1e5_m_per_s": 5.79, "resistivity_times_mean_free_path_1e-16_ohm_m2": 20.8, "lowest_plasma_frequency_eV": 2.32, "highest_plasma_frequency_eV": 4.4, "resistivity_times_mean_free_path_along_best_axis_1e-16_ohm_m2": 16.3, "resistivity_times_mean_free_path_along_worst_axis_1e-16_ohm_m2": 46.4}, "ground_state": {"method": "r²SCAN", "program": "dft", "energy_above_hull_meV_per_atom": 58, "magnetic_order": "none"}, "notes_on_the_results": {"notes": ["The plasma frequency is 4.40 eV in the ab plane and 2.32 along c, with a root mean square of 3.83. On their own k-mesh, these sums have 0.36 states per eV and atom at the Fermi level.", "The resistivity times λ is 16.3 × 10⁻¹⁶ Ω m² in the ab plane and 46.4 along c, with a harmonic mean of 20.8."]}, "run_times": {"this_property": ["r²SCAN single point with band energies (10 atoms, 200 k-points, bands at 50 k-points): 33 s on 4 vCPUs (AMD EPYC).", "r²SCAN single point with band energies, 6 runs (10 atoms, 200 k-points): from 20 s (bands at 105 k-points) to 52 s (bands at 637 k-points) on 16 vCPUs (AMD EPYC), summing to 3.3 min.", "BoltzTraP2, band interpolation and Boltzmann transport, 4 runs (10 atoms, 6 bands): from 4 s (50 irreducible k-points) to 7 s (637 irreducible k-points) on 4 vCPUs (Intel Xeon), summing to 21 s.", "Together these used 56 vCPU-minutes."]}}